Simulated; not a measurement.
{"series": "The slip by 1/2[1 -1 0] on (1 1 0) in rock-salt ZrN, by normal strain", "what_changes": "the normal strain", "about": "These values are gathered from the members' own records, and the series may have further members that aren't given here. A pair of members is compared in the methods that have both. The methods disagree on it if two put it in opposite orders, each by more than any stated margin, and it's otherwise too close to tell if one is within that margin. Signs are counted likewise. A percentage is null where the mean size is within the margin. Agreement between methods doesn't show that they're right.", "quantities": [{"quantity": "the highest energy on the straight path, in mJ/m²", "methods_and_checks": [{"for": ["−3% of normal strain", "+3% of normal strain"], "about": "r²SCAN relaxed a member in the DFT code, with plane waves and PAW, and any other functional is a single point on that structure, scaled to its own volume but for HSE06 and TASK. The strain lies along the normal, with the plane's lattice held. Every functional's energy is at r²SCAN's constant normal stress, and counts the work done against that, which is most of the strain's effect, so their agreement on it says little. The energy of slip hasn't been checked against measurements. The effect of strain or of carriers hasn't been checked against measurements."}, {"for": ["none"], "about": "r²SCAN relaxed a member in the DFT code, with plane waves and PAW, and any other functional is a single point on that structure, scaled to its own volume but for HSE06 and TASK. The energy of slip hasn't been checked against measurements."}], "members": [{"member": "−3% of normal strain", "r2SCAN": 2011.0, "PBEsol": 2156.0, "RPBE": 1826.0, "LDA": 2251.0}, {"member": "none", "r2SCAN": 1407.0, "PBEsol": 1522.0, "RPBE": 1218.0, "LDA": 1614.0}, {"member": "+3% of normal strain", "r2SCAN": 952.0, "PBEsol": 1044.0, "RPBE": 764.0, "LDA": 1133.0}], "agreement": {"margin": 5.0, "all methods": {"on_each_member's_sign": {"agree": 3, "disagree": 0}, "on_each_pair's_order": {"agree": 3, "disagree": 0}}, "PBEsol against r2SCAN": {"on_each_member's_sign": {"agree": 3, "disagree": 0}, "on_each_pair's_order": {"agree": 3, "disagree": 0}, "mean_difference": 117.0, "mean_absolute_difference_as_percent_of_the_mean_size": 8.1, "mean_absolute_difference_in_changes_between_members_as_percent_of_their_mean_size": 5.0}, "RPBE against r2SCAN": {"on_each_member's_sign": {"agree": 3, "disagree": 0}, "on_each_pair's_order": {"agree": 3, "disagree": 0}, "mean_difference": -187.0, "mean_absolute_difference_as_percent_of_the_mean_size": 12.9, "mean_absolute_difference_in_changes_between_members_as_percent_of_their_mean_size": 0.4}, "LDA against r2SCAN": {"on_each_member's_sign": {"agree": 3, "disagree": 0}, "on_each_pair's_order": {"agree": 3, "disagree": 0}, "mean_difference": 209.0, "mean_absolute_difference_as_percent_of_the_mean_size": 14.4, "mean_absolute_difference_in_changes_between_members_as_percent_of_their_mean_size": 5.6}}}]}